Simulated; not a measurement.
{"series": "Adsorption of compounds of Ru on Ru(0001), with a full layer of H in fcc hollows, beyond DFT", "what_changes": "the ligands", "about": "These values are gathered from the members' own records, and the series may have further members that aren't given here. A pair of members is compared in the methods that have both. The methods disagree on it if two put it in opposite orders, each by more than any stated margin, and it's otherwise too close to tell if one is within that margin. Signs are counted likewise. A percentage is null where the mean size is within the margin. Agreement between methods doesn't show that they're right.", "quantities": [{"quantity": "adsorption energy, in eV", "methods_and_checks": ["Plane-wave PAW DFT, with one adsorbate in a periodic slab's cell. A learned potential proposed the poses, r²SCAN+rVV10 relaxed the best, and the other functionals took its lowest structure, which they relaxed again on metals and left as it was elsewhere, so another form may be lower in them. Each value is for the lowest structure found in which the adsorbate stays whole, counted from the clean slab and the free adsorbate, and is negative for binding. A member that reacted in every start, or in effect in its lowest structure, is missing. Reactions weren't searched for and no barrier was calculated, so a member with no remark on a lower product may be only metastable too. Members can also differ in their cell, as each one's coverage shows, and unlike surfaces in their slab's thickness and in how fully they're ended. The methods beyond DFT are single points on r²SCAN+rVV10's structures. The RPA takes the whole slab and PBEsol's orbitals, and rSE adds renormalised single excitations. A CCSD(T)-corrected value is RPA+rSE's on the slab, or failing that r²SCAN+rVV10's, plus CCSD(T)'s difference from it on a capped cluster."], "members": [{"member": "RuO4", "note": "1.0 per nm²; O bonded to the surface's Ru at 2.11 Å; the search also met a lower product of a reaction, at -2.22 eV in r²SCAN+rVV10; in r²SCAN+rVV10 its class is unchecked against measurements; in RPA its class is unchecked against measurements", "RPA": -0.69, "r²SCAN+rVV10": -1.06, "rev-vdW-DF2": -0.71, "vdW-DF2": -0.64}, {"member": "RuCp2", "note": "1.0 per nm²; no bond to the surface; in r²SCAN+rVV10 its class is unchecked against measurements; in RPA its class is unchecked against measurements", "RPA": -0.47, "r²SCAN+rVV10": -0.61, "rev-vdW-DF2": -0.51, "vdW-DF2": -0.52}], "agreement": {"margin": 0.05, "all methods": {"on_each_member's_sign": {"agree": 2, "disagree": 0}, "on_each_pair's_order": {"agree": 1, "disagree": 0}}, "r²SCAN+rVV10 against RPA": {"on_each_member's_sign": {"agree": 2, "disagree": 0}, "on_each_pair's_order": {"agree": 1, "disagree": 0}, "mean_difference": -0.255, "mean_absolute_difference_as_percent_of_the_mean_size": 44.0, "mean_absolute_difference_in_changes_between_members_as_percent_of_their_mean_size": 104.5}, "rev-vdW-DF2 against RPA": {"on_each_member's_sign": {"agree": 2, "disagree": 0}, "on_each_pair's_order": {"agree": 1, "disagree": 0}, "mean_difference": -0.03, "mean_absolute_difference_as_percent_of_the_mean_size": 5.2, "mean_absolute_difference_in_changes_between_members_as_percent_of_their_mean_size": 9.1}, "vdW-DF2 against RPA": {"on_each_member's_sign": {"agree": 2, "disagree": 0}, "on_each_pair's_order": {"agree": 1, "disagree": 0}, "mean_difference": 0.0, "mean_absolute_difference_as_percent_of_the_mean_size": 8.6, "mean_absolute_difference_in_changes_between_members_as_percent_of_their_mean_size": 45.5}}}]}